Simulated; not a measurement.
{"material": "Cmc2₁ Bi₂SiO₅(100) on P2/c YTaO₄(001)", "family": "junctions of semiconductors and insulators", "design": {"substrate": "YTaO4", "film": "Bi2SiO5", "fit": 1}, "method": "One abrupt interface between two stoichiometric slabs in vacuum, at 0 K, with the film strained to the substrate. Indices are on the axes of each space group's standard setting. Each crystal was relaxed beforehand in r²SCAN+rVV10 in VASP. The learned potential PET-MAD ranked its faces and endings, and with D3 chose the arrangement, and but for magnetic metals and some other magnets set the film's thinning and inner displacements and each slab's far face, which DFT holds as they are. r²SCAN+rVV10 in our DFT code (PAW, 480 eV, dipole correction) relaxed up to 6 Å on each side of the interface, and the same atoms of each slab alone, for up to three pairs of endings. The values are those of the pair with the highest work of separation less the cost of its two cuts, which is the potential's less what the bare slabs gain in DFT. That pair's bare film is then compared, by its shape, with a table, made once beforehand, of the substrates that this library's calculations relaxed for the same cut of its face. Here the most like of them lies clearly above the lowest in a cell that tiles this one, of those with no more paired anions. So the film is also started from that lowest slab, strained to fit, and relaxed and run in the same way as the search's. It ends 0.18 J/m² lower, so the work of separation, the film's bare levels and the dipole are that film's. The field that carries the film's band edges to the interface in the joined cell is still fitted with the search's own film. Band edges are those of the unstrained bulk crystals in HSE06, plus any spin–orbit shift, lined up by the atoms' potentials in each slab's middle, and followed to the interface along any field there. The spin–orbit shifts of Bi₂SiO₅ are HSE06's own, on that build. They're how far the whole zone's edges move, against the mean potential, when the coupling is turned on. The spin–orbit shifts of YTaO₄ are from r²SCAN in VASP.", "check_against_measurements": {"summary": "The valence offsets were compared with published measurements on 103 pairs, whatever face was measured, and the conduction offsets on 40, many of them derived from measured gaps. They were 0.91 and 0.93 eV off (root mean square). Half of the valence offsets were within 0.38 eV, but 19 missed by over 1 eV, and the worst by 3.9 eV. Sorted afterwards, those with a face that is said to be made neutral by a partly filled plane, or with a warning of a field, did no better than predicting no change, and those with a gap of over 6 eV were about 1.2 eV off. The work and the dipole are unchecked. About a fifth of the library was added after this comparison: most of its magnets, ordered alloys and semimetals, every crystal of over 24 atoms, and those with Pr, Nd or a noble gas.", "properties": {"valence offset": {"bar": "missed, with a mean error in a change of 0.92 eV, against a bar of 0.35 and 1.76 for predicting no change", "least_change_taken_as_resolved": "0.95 eV"}, "conduction offset": {"bar": "missed, with a mean error in a change of 0.70 eV, against a bar of 0.35 and 1.42 for predicting no change", "least_change_taken_as_resolved": "0.95 eV"}}}, "known_limit": "Our DFT code often warns that a k-mesh, which is shifted off Γ, lacks the crystal's symmetry. For 107 bulk crystals with that warning, the HSE06 gaps were within 0.1 eV of VASP's. Its effect on the slabs is untested.", "warnings": ["Nothing tests how far the two crystals would react in time, or whether this interface could be grown. Other faces, endings or oxygen contents can give very different values."], "caution": "Some of these results are doubtful; see the notes after them.", "substrate": {"formula": "YTaO4", "space_group": "P2/c", "lattice_lengths_A": [5.108, 5.432, 5.293], "face": "(001)", "cells_in_the_ending": 1, "outer_planes_before_relaxing": "O, O at 0.5 Å, YTa at 1.3 Å, O at 2.1 Å (the cut goes through a plane of O₂, and leaves it partly filled, with O)", "on_the_relaxed_bare_face": "each element's outermost atom lies at a depth of 0.0 Å for O, 1.1 Å for Ta and 1.1 Å for Y", "hse06_gap_eV": 5.63, "r2scan_rvv10_gap_without_spin_orbit_coupling_eV": 4.56, "spin_orbit_coupling_included": true, "bare_ionisation_energy_eV": 8.63, "bare_electron_affinity_eV": 3.0}, "film": {"formula": "Bi2SiO5", "space_group": "Cmc2_1", "lattice_lengths_A": [15.134, 5.467, 5.31], "face": "(100)", "cells_in_the_ending": 1, "outer_planes_before_relaxing": "O₂, Bi₂ at 1.3 Å, O₂ at 2.4 Å (the cut goes through a plane of O₄, and leaves it partly filled, with O₂)", "on_the_relaxed_bare_face": "each element's outermost atom lies at a depth of 0.0 Å for O, 0.4 Å for Bi and 3.7 Å for Si", "note": "The lattice lengths are the unstrained crystal's, and the bare levels the strained film's.", "hse06_gap_eV": 3.65, "r2scan_rvv10_gap_without_spin_orbit_coupling_eV": 3.26, "spin_orbit_coupling_included": true, "bare_ionisation_energy_eV": null, "bare_electron_affinity_eV": null}, "fit": "1 cell of Bi₂SiO₅(100) on 1 of YTaO₄(001), with [001] along [100], in 27.7 Å² and 90 atoms; the film is strained by −0.7% and −3.8% in the plane and +1.7% along its normal", "values": {"valence_offset_eV": 0.09, "conduction_offset_eV": -1.89, "work_of_separation_J_per_m2": 1.86, "shortest_distance_across_A": 2.16, "interface_dipole_eV": null, "alignment": "between types I and II, as the two valence edges are nearly level"}, "standard_errors": {}, "definitions": {"valence_offset_eV": "The film's valence edge less the substrate's.", "conduction_offset_eV": "The film's conduction edge less the substrate's.", "work_of_separation_J_per_m2": "The energy to part the interface into two relaxed slabs, with the film still strained.", "shortest_distance_across_A": "The shortest distance between an atom of the substrate and one of the film.", "interface_dipole_eV": "How far joining raises the film's levels against the substrate's, from where a common vacuum level puts them."}, "search": ["the learned potential PET-MAD, with D3's dispersion, relaxed 32 placings, and has a work of separation of 2.00 J/m² for this one, against its own bare slabs", "YTaO₄ ends, before relaxing and in one cell of its face, in O, O at 0.5 Å, YTa at 1.3 Å, O at 2.1 Å (the cut goes through a plane of O₂, and leaves it partly filled, with O)", "Bi₂SiO₅ ends, before relaxing and in one cell of its face, in O₂, Bi₂ at 1.3 Å, O₂ at 2.4 Å (the cut goes through a plane of O₄, and leaves it partly filled, with O₂)"], "other_endings": [], "bonding": "shortest distance across 2.16 Å (Bi–O, the film's atom first); contacts within 1.17 times their covalent radii and 0.7 Å of both atoms' shortest: Bi–O 7.2 per nm² at 2.16–2.26 Å, O–Ta 3.6 per nm² at 2.25 Å, O–Y 7.2 per nm² at 2.32–2.37 Å", "structure": {"cell_A": [[5.108, 0.0, 0.0], [0.0, 5.432, 0.0], [0.0, 0.0, 56.0]], "symbols": "O O Y Ta O O O O Y Ta O O O O Y Ta O O O O Y Ta O O O O Y Ta O O O O Y Ta O O O O Y Ta O O O O Bi Bi O O Si Si O O O O Bi Bi O O O O Bi Bi O O Si Si O O O O Bi Bi O O O O Bi Bi O O Si Si O O O O Bi Bi O O", "substrate_atoms": 42, "positions_from_the_learned_potential_A": [[0.2, 2.72, 7.44], [3.31, 0.32, 7.61], [1.83, 4.14, 8.53], [4.41, 1.51, 8.49], [0.62, 0.37, 9.24], [3.09, 2.47, 9.58], [0.45, 2.99, 10.05], [3.04, 5.03, 10.3], [1.64, 1.29, 11.13], [4.21, 3.82, 11.14], [0.25, 5.04, 11.95], [2.87, 3.03, 12.36], [0.13, 2.42, 12.57], [2.73, 0.44, 12.98], [1.35, 4.16, 13.78], [3.91, 1.66, 13.78], [5.09, 0.44, 14.57], [2.58, 2.38, 15.05], [4.94, 3.05, 15.13], [2.42, 4.99, 15.61], [1.05, 1.27, 16.4], [3.61, 3.77, 16.4], [4.79, 4.99, 17.2], [2.28, 3.05, 17.68], [4.64, 2.38, 17.76], [2.12, 0.44, 18.24], [0.75, 4.16, 19.03], [3.31, 1.66, 19.03], [4.49, 0.44, 19.83], [1.98, 2.38, 20.29], [4.34, 3.06, 20.41], [1.85, 4.99, 20.84], [0.47, 1.26, 21.67], [3.02, 3.8, 21.67], [4.2, 5.0, 22.48], [1.69, 3.01, 22.88], [4.07, 2.39, 23.07], [1.62, 0.34, 23.44], [0.18, 4.12, 24.27], [2.7, 1.63, 24.29], [3.72, 0.39, 25.26], [1.2, 2.15, 25.3], [0.97, 4.19, 48.56], [3.52, 2.86, 48.56], [2.81, 4.56, 47.67], [0.26, 2.49, 47.67], [4.7, 4.07, 46.15], [2.14, 2.99, 46.14], [2.48, 1.79, 45.12], [5.04, 5.26, 45.12], [3.95, 1.06, 45.4], [1.39, 0.56, 45.4], [2.41, 2.26, 43.58], [4.97, 4.79, 43.57], [0.0, 2.29, 42.57], [2.56, 4.75, 42.57], [3.77, 3.48, 41.27], [1.22, 3.56, 41.27], [1.22, 0.84, 41.24], [3.77, 0.77, 41.24], [2.56, 2.03, 39.94], [0.0, 5.01, 39.94], [4.83, 1.74, 38.8], [2.28, 5.3, 38.81], [2.41, 4.52, 37.41], [4.97, 2.52, 37.4], [3.85, 3.73, 37.41], [1.3, 3.31, 37.41], [2.28, 5.3, 36.01], [4.83, 1.75, 36.0], [0.0, 5.01, 34.88], [2.56, 2.03, 34.88], [3.77, 0.77, 33.57], [1.22, 0.84, 33.57], [1.22, 3.56, 33.54], [3.77, 3.49, 33.55], [2.56, 4.75, 32.24], [0.0, 2.3, 32.24], [5.02, 4.71, 31.35], [2.29, 2.41, 31.02], [2.47, 1.67, 29.61], [5.04, 5.14, 29.8], [3.95, 0.94, 29.55], [1.39, 0.41, 29.45], [2.28, 2.52, 28.23], [4.66, 3.92, 28.84], [0.23, 2.41, 27.22], [2.9, 4.65, 27.02], [3.65, 3.15, 25.68], [0.87, 4.4, 26.47]], "relaxed_positions_A": [[0.2, 2.72, 7.44], [3.31, 0.32, 7.61], [1.83, 4.14, 8.53], [4.41, 1.51, 8.49], [0.62, 0.37, 9.24], [3.09, 2.47, 9.58], [0.45, 2.99, 10.05], [3.04, 5.03, 10.3], [1.64, 1.29, 11.13], [4.21, 3.82, 11.14], [0.25, 5.04, 11.95], [2.87, 3.03, 12.36], [0.13, 2.42, 12.57], [2.73, 0.44, 12.98], [1.35, 4.16, 13.78], [3.91, 1.66, 13.78], [5.09, 0.44, 14.57], [2.58, 2.38, 15.05], [4.94, 3.05, 15.13], [2.42, 4.99, 15.61], [1.05, 1.27, 16.4], [3.61, 3.77, 16.4], [4.79, 4.99, 17.2], [2.28, 3.05, 17.68], [4.64, 2.38, 17.76], [2.12, 0.44, 18.24], [0.75, 4.16, 19.03], [3.31, 1.66, 19.03], [4.49, 0.44, 19.83], [1.98, 2.38, 20.29], [4.34, 3.06, 20.41], [1.85, 4.99, 20.84], [0.47, 1.27, 21.67], [3.01, 3.8, 21.67], [4.19, 5.01, 22.49], [1.67, 3.01, 22.87], [4.06, 2.39, 23.06], [1.61, 0.34, 23.45], [0.17, 4.13, 24.27], [2.69, 1.65, 24.29], [3.7, 0.4, 25.27], [1.18, 2.16, 25.29], [0.94, 4.17, 48.54], [3.49, 2.85, 48.54], [2.78, 4.55, 47.65], [0.23, 2.47, 47.65], [4.67, 4.05, 46.13], [2.11, 2.97, 46.13], [2.45, 1.78, 45.1], [5.01, 5.24, 45.1], [3.92, 1.05, 45.38], [1.36, 0.54, 45.38], [2.38, 2.25, 43.56], [4.94, 4.77, 43.56], [-0.03, 2.28, 42.55], [2.53, 4.73, 42.55], [3.74, 3.47, 41.25], [1.19, 3.54, 41.25], [1.19, 0.82, 41.22], [3.74, 0.75, 41.22], [2.53, 2.01, 39.92], [-0.03, 4.99, 39.92], [4.8, 1.72, 38.79], [2.25, 5.28, 38.79], [2.38, 4.51, 37.39], [4.94, 2.5, 37.39], [3.82, 3.72, 37.39], [1.27, 3.29, 37.39], [2.25, 5.28, 35.99], [4.8, 1.73, 35.98], [-0.03, 4.99, 34.86], [2.53, 2.01, 34.86], [3.74, 0.75, 33.56], [1.19, 0.82, 33.56], [1.19, 3.54, 33.53], [3.74, 3.47, 33.53], [2.53, 4.73, 32.22], [-0.03, 2.28, 32.22], [5.0, 4.7, 31.34], [2.3, 2.4, 31.02], [2.46, 1.66, 29.6], [5.02, 5.12, 29.79], [3.92, 0.91, 29.54], [1.36, 0.42, 29.45], [2.27, 2.51, 28.22], [4.67, 3.9, 28.83], [0.22, 2.4, 27.21], [2.88, 4.65, 27.03], [3.64, 3.15, 25.67], [0.86, 4.41, 26.47]], "largest_force_eV_per_A": 0.067}, "notes_on_the_results": {"warnings": ["YTaO₄'s bare levels, and so the dipole, are those of its partly filled plane, and may be far from a real surface's. So may the line-up, where the crystals hardly bond.", "Bi₂SiO₅'s bare levels, and so the dipole, are those of its partly filled plane, and may be far from a real surface's. So may the line-up, where the crystals hardly bond.", "Alone, the slab of Bi₂SiO₅ has rearranged, moving an atom of Bi by 2.1 Å. Its bare levels are that slab's, and the work is measured against it.", "In the joined cell, through much of the slab of Bi₂SiO₅, some distances between neighbours have changed by about 0.4 Å beyond any strain, so it may no longer have the structure that is named.", "The joined cell is the search's own, and wasn't started again from the lower bare film, so it may not be the lowest. A lower one would have a higher work, and could have another line-up and dipole.", "The comparison with measurements had each search's own bare slabs and joined cell, so it doesn't test a work that is found this way.", "The comparison with measurements had no search of the whole zone, and took every spin–orbit shift from r²SCAN, so it doesn't test how the edges of Bi₂SiO₅ are found here."], "why_null": "Values of bare_ionisation_energy_eV, bare_electron_affinity_eV and interface_dipole_eV that aren't known to be sound are left out."}, "run_times": ["structure search with the learned potential PET-MAD and D3 (90 atoms): 314 s on 16 vCPUs (AMD EPYC).", "r²SCAN+rVV10 potentials and edges of a bulk crystal in our DFT code, 2 runs (12 to 16 atoms): 4 to 6 s each on 16 vCPUs (AMD EPYC).", "HSE06 band edges of a bulk crystal in our DFT code, 2 runs (12 to 16 atoms): 12 to 21 s each on 16 vCPUs (AMD EPYC).", "r²SCAN+rVV10 relaxation of a slab in our DFT code, 3 runs (42 to 90 atoms): 35 to 386 s each on 16 vCPUs (AMD EPYC).", "r²SCAN+rVV10 single point of a slab in our DFT code, 3 runs (42 to 90 atoms): 15 to 140 s each on 16 vCPUs (AMD EPYC).", "r²SCAN+rVV10 relaxation of the film that starts from the table's slab in our DFT code (48 atoms): 146 s on 16 vCPUs (Intel Xeon).", "r²SCAN+rVV10 single point of the film that starts from the table's slab in our DFT code (48 atoms): 108 s on 16 vCPUs (Intel Xeon).", "HSE06 band edges of YTaO₄, at listed points and over the zone, in our DFT code (12 atoms): 19 s on 16 vCPUs (Intel Xeon).", "HSE06 band edges of Bi₂SiO₅, at listed points and over the zone, in our DFT code (16 atoms): 19 s on 16 vCPUs (AMD EPYC).", "HSE06 band edges of Bi₂SiO₅ over the zone, without and with spin–orbit coupling, each started from r²SCAN, in our DFT code (16 atoms): 125 s on 16 vCPUs (Intel Xeon)."]}